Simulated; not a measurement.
{"material": "P-4m2 Si₃Ge(112) [diamond structure (110)] on Fd-3m Bi₂Sn₂O₇(110)", "family": "junctions of semiconductors and insulators", "design": {"substrate": "Bi2Sn2O7", "film": "Si3Ge", "fit": 1}, "method": "One abrupt interface between two stoichiometric slabs in vacuum, at 0 K, with the film strained to the substrate. Indices are on the axes of each space group's standard setting. Each crystal was relaxed beforehand in r²SCAN+rVV10 in VASP. The learned potential PET-MAD ranked its faces and endings, and with D3 chose the arrangement, and but for magnetic metals and some other magnets set the film's thinning and inner displacements and each slab's far face, which DFT holds as they are. r²SCAN+rVV10 in our DFT code (PAW, 480 eV, dipole correction) relaxed up to 6 Å on each side of the interface, and the same atoms of each slab alone, for up to three pairs of endings. The values are those of the pair with the highest work of separation less the cost of its two cuts, which is the potential's less what the bare slabs gain in DFT. Band edges are those of the unstrained bulk crystals in HSE06, plus any spin–orbit shift, lined up by the atoms' potentials in each slab's middle, and followed to the interface along any field there. The spin–orbit shifts of Bi₂Sn₂O₇ are HSE06's own, on that build. They're how far the whole zone's edges move, against the mean potential, when the coupling is turned on. The spin–orbit shifts of Si₃Ge are from r²SCAN in VASP. A bare slab's levels follow its field only until a band edge reaches the Fermi level, but the dipole follows it all the way, as the joined cell's levels do.", "check_against_measurements": {"summary": "The valence offsets were compared with published measurements on 103 pairs, whatever face was measured, and the conduction offsets on 40, many of them derived from measured gaps. They were 0.91 and 0.93 eV off (root mean square). Half of the valence offsets were within 0.38 eV, but 19 missed by over 1 eV, and the worst by 3.9 eV. Sorted afterwards, those with a face that is said to be made neutral by a partly filled plane, or with a warning of a field, did no better than predicting no change, and those with a gap of over 6 eV were about 1.2 eV off. The work and the dipole are unchecked. About a fifth of the library was added after this comparison: most of its magnets, ordered alloys and semimetals, every crystal of over 24 atoms, and those with Pr, Nd or a noble gas.", "properties": {"valence offset": {"bar": "missed, with a mean error in a change of 0.92 eV, against a bar of 0.35 and 1.76 for predicting no change", "least_change_taken_as_resolved": "0.95 eV"}, "conduction offset": {"bar": "missed, with a mean error in a change of 0.70 eV, against a bar of 0.35 and 1.42 for predicting no change", "least_change_taken_as_resolved": "0.95 eV"}}}, "known_limit": "Our DFT code often warns that a k-mesh, which is shifted off Γ, lacks the crystal's symmetry. For 107 bulk crystals with that warning, the HSE06 gaps were within 0.1 eV of VASP's. Its effect on the slabs is untested.", "warnings": ["Si₃Ge is a small ordered cell, which stands for a crystal whose mixed atoms are usually disordered. Its gap and band edges may differ from a random one's by a few tenths of an eV.", "Nothing tests how far the two crystals would react in time, or whether this interface could be grown. Other faces, endings or oxygen contents can give very different values."], "caution": "Some of these results are doubtful; see the notes after them.", "substrate": {"formula": "Bi2Sn2O7", "space_group": "Fd-3m", "lattice_lengths_A": [10.61, 10.61, 10.61], "face": "(110)", "cells_in_the_ending": 1, "outer_planes_before_relaxing": "O₂, BiSn at 0.3 Å, O₂ at 0.7 Å, Bi₂Sn₂O₆ at 2.2 Å (the cut goes through a plane of O₄, and leaves it partly filled, with O₂)", "on_the_relaxed_bare_face": "each element's outermost atom lies at a depth of 0.0 Å for O, 0.4 Å for Bi and 0.6 Å for Sn", "hse06_gap_eV": 3.37, "r2scan_rvv10_gap_without_spin_orbit_coupling_eV": 3.09, "spin_orbit_coupling_included": true, "bare_ionisation_energy_eV": 7.22, "bare_electron_affinity_eV": 3.85}, "film": {"formula": "Si3Ge", "space_group": "P-4m2", "lattice_lengths_A": [3.868, 3.868, 5.496], "face": "(112)", "cells_in_the_ending": 1, "outer_planes_before_relaxing": "Si₃Ge, Si₃Ge at 2.0 Å", "on_the_relaxed_bare_face": "each element's outermost atom lies at a depth of 0.0 Å for Ge and 0.2 Å for Si", "note": "The lattice lengths are the unstrained crystal's, and the bare levels the strained film's.", "hse06_gap_eV": 0.82, "r2scan_rvv10_gap_without_spin_orbit_coupling_eV": 0.47, "spin_orbit_coupling_included": true, "bare_ionisation_energy_eV": null, "bare_electron_affinity_eV": null}, "fit": "2 cells of Si₃Ge(112) on 1 of Bi₂Sn₂O₇(110), with [11-1] along [1-10], in 79.6 Å² and 214 atoms; the film is strained by −3.0% and −3.2% in the plane and +2.1% along its normal", "values": {"valence_offset_eV": 2.3, "conduction_offset_eV": -0.25, "work_of_separation_J_per_m2": 1.5, "shortest_distance_across_A": 1.64, "interface_dipole_eV": 0.19, "alignment": "straddling (type I), with the lower conduction edge in Si₃Ge and the higher valence edge in Si₃Ge"}, "standard_errors": {}, "definitions": {"valence_offset_eV": "The film's valence edge less the substrate's.", "conduction_offset_eV": "The film's conduction edge less the substrate's.", "work_of_separation_J_per_m2": "The energy to part the interface into two relaxed slabs, with the film still strained.", "shortest_distance_across_A": "The shortest distance between an atom of the substrate and one of the film.", "interface_dipole_eV": "How far joining raises the film's levels against the substrate's, from where a common vacuum level puts them."}, "search": ["the learned potential PET-MAD, with D3's dispersion, relaxed 32 placings, and has a work of separation of 1.48 J/m² for this one", "Bi₂Sn₂O₇ ends, before relaxing and in one cell of its face, in O₂, BiSn at 0.3 Å, O₂ at 0.7 Å, Bi₂Sn₂O₆ at 2.2 Å (the cut goes through a plane of O₄, and leaves it partly filled, with O₂)", "Si₃Ge ends, before relaxing and in one cell of its face, in Si₃Ge, Si₃Ge at 2.0 Å", "Si₃Ge's indices are on its ordered cell's axes, and its (112) is the (110) face of its parent diamond structure", "the far face of Si₃Ge, away from the interface, is capped with hydrogen, which the count of atoms includes"], "other_endings": [], "bonding": "shortest distance across 1.64 Å (Si–O, the film's atom first); contacts within 1.17 times their covalent radii and 0.7 Å of both atoms' shortest: Si–O 2.5 per nm² at 1.64–1.65 Å, Si–Sn 1.3 per nm² at 2.65 Å, Ge–Bi 1.3 per nm² at 2.75 Å", "structure": {"cell_A": [[7.503, 0.0, 0.0], [0.0, 10.61, 0.0], [0.0, 0.0, 57.6]], "symbols": "O O Bi Sn O O Bi Bi Sn Sn O O O O O O O O O O Bi Bi Sn Sn O O O O Bi Bi Sn Sn O O O O O O O O O O Bi Bi Sn Sn O O O O Bi Bi Sn Sn O O O O O O O O O O Bi Bi Sn Sn O O O O Bi Bi Sn Sn O O O O O O O O O O Bi Bi Sn Sn O O O O Bi Bi Sn Sn O O O O O O O O Bi Sn O O Si Ge Si Si Si Ge Si Si Si Ge Si Si Si Ge Si Si Si Ge Si Si Si Ge Si Si Si Ge Si Si Si Ge Si Si Si Ge Si Si Si Ge Si Si Si Ge Si Si Si Ge Si Si H H H H Si Ge Si Si Si Ge Si Si Si Ge Si Si Si Ge Si Si Si Ge Si Si Si Ge Si Si Si Ge Si Si Si Ge Si Si Si Ge Si Si Si Ge Si Si Si Ge Si Si Si Ge Si Si H H H H", "substrate_atoms": 110, "positions_from_the_learned_potential_A": [[5.67, 8.4, 6.69], [1.16, 7.92, 6.62], [3.98, 9.72, 7.0], [7.35, 9.35, 7.17], [1.33, 0.12, 7.37], [5.92, 0.25, 7.43], [1.62, 6.99, 8.44], [5.4, 6.33, 9.12], [1.73, 1.24, 8.97], [5.66, 1.37, 9.08], [3.43, 8.52, 8.68], [7.38, 5.56, 9.04], [7.47, 2.26, 8.99], [3.71, 0.93, 8.56], [0.13, 8.5, 9.0], [4.08, 4.67, 8.89], [1.6, 10.59, 10.54], [2.17, 2.69, 10.37], [5.25, 2.57, 10.62], [5.96, 10.57, 10.48], [0.25, 4.08, 10.71], [3.64, 9.12, 10.91], [7.49, 9.26, 10.89], [3.76, 3.96, 10.78], [5.96, 7.95, 11.2], [5.23, 5.38, 11.16], [2.2, 5.23, 11.22], [1.6, 8.02, 11.23], [5.63, 1.33, 12.72], [1.88, 1.33, 12.72], [5.63, 6.63, 12.72], [1.88, 6.63, 12.72], [0.0, 2.65, 12.72], [3.75, 0.0, 12.72], [3.75, 7.49, 12.72], [0.0, 5.77, 12.72], [3.75, 3.12, 12.72], [0.0, 10.15, 12.72], [5.3, 5.31, 14.26], [5.95, 7.96, 14.26], [1.55, 7.96, 14.26], [2.2, 5.31, 14.26], [3.75, 9.28, 14.59], [0.0, 3.98, 14.59], [3.75, 3.98, 14.59], [0.0, 9.28, 14.59], [2.2, 2.65, 14.92], [1.55, 0.0, 14.92], [5.95, 0.0, 14.92], [5.3, 2.65, 14.92], [1.88, 6.63, 16.47], [5.63, 6.63, 16.47], [1.88, 1.33, 16.47], [5.63, 1.33, 16.47], [3.75, 7.96, 16.47], [0.0, 5.31, 16.47], [0.0, 2.19, 16.47], [3.75, 0.46, 16.47], [0.0, 8.42, 16.47], [3.75, 4.84, 16.47], [1.55, 0.0, 18.02], [2.2, 2.65, 18.02], [5.3, 2.65, 18.02], [5.95, 0.0, 18.02], [0.0, 3.98, 18.34], [3.75, 9.28, 18.34], [0.0, 9.28, 18.34], [3.75, 3.98, 18.34], [5.95, 7.96, 18.67], [5.3, 5.31, 18.67], [2.2, 5.31, 18.67], [1.55, 7.96, 18.67], [5.44, 1.51, 20.12], [1.72, 1.12, 20.24], [5.65, 6.62, 20.19], [1.87, 6.63, 20.22], [7.34, 2.62, 20.18], [3.62, 10.47, 20.28], [3.75, 7.48, 20.34], [0.02, 5.78, 20.25], [3.82, 3.17, 20.23], [0.14, 10.07, 20.25], [5.3, 5.24, 21.62], [5.99, 8.08, 21.61], [1.43, 7.88, 21.9], [2.23, 5.42, 21.87], [4.07, 8.97, 22.09], [7.28, 4.17, 22.09], [3.73, 4.03, 22.13], [7.5, 9.34, 22.19], [2.2, 2.74, 22.4], [1.46, 0.13, 22.4], [5.88, 10.57, 22.46], [5.33, 2.66, 22.32], [1.57, 6.8, 23.8], [5.2, 6.01, 24.73], [1.77, 1.48, 23.84], [5.72, 1.42, 23.83], [3.97, 7.43, 23.74], [7.16, 5.7, 23.68], [7.47, 2.38, 24.05], [3.76, 1.19, 24.36], [0.2, 8.66, 24.18], [4.01, 4.44, 24.09], [1.62, 0.25, 25.4], [5.92, 0.11, 25.31], [3.75, 10.01, 25.73], [0.04, 9.64, 26.0], [5.93, 8.41, 26.68], [1.66, 8.43, 26.66], [7.5, 10.09, 49.8], [1.91, 8.75, 49.79], [5.63, 8.75, 49.77], [3.79, 10.14, 49.76], [5.62, 7.46, 47.82], [0.02, 0.78, 47.82], [3.76, 0.79, 47.8], [1.91, 7.48, 47.79], [3.74, 10.11, 45.85], [5.65, 8.76, 45.84], [1.88, 8.74, 45.83], [0.04, 10.13, 45.81], [1.86, 7.46, 43.88], [3.77, 0.8, 43.87], [0.0, 0.79, 43.86], [5.66, 7.48, 43.85], [7.49, 10.11, 41.9], [1.9, 8.76, 41.89], [5.64, 8.75, 41.88], [3.8, 10.14, 41.87], [5.63, 7.46, 39.92], [0.04, 0.8, 39.91], [3.77, 0.79, 39.9], [1.93, 7.48, 39.89], [3.76, 10.11, 37.94], [5.67, 8.76, 37.93], [1.91, 8.75, 37.92], [0.06, 10.14, 37.91], [1.89, 7.46, 35.96], [3.81, 0.8, 35.95], [0.04, 0.79, 35.94], [5.7, 7.48, 35.93], [0.03, 10.11, 33.98], [1.94, 8.76, 33.98], [5.67, 8.75, 33.96], [3.83, 10.14, 33.95], [5.64, 7.47, 32.0], [0.05, 0.81, 32.0], [3.81, 0.78, 31.98], [1.97, 7.48, 31.96], [3.77, 10.16, 29.98], [5.65, 8.73, 30.0], [1.92, 8.75, 29.98], [0.05, 10.11, 30.03], [1.91, 7.45, 27.96], [4.0, 0.95, 28.01], [7.43, 0.74, 28.06], [5.66, 7.42, 27.96], [7.5, 0.42, 50.96], [1.94, 7.79, 50.98], [5.6, 7.84, 50.95], [3.8, 0.46, 50.93], [7.5, 4.78, 49.8], [1.91, 3.45, 49.79], [5.63, 3.44, 49.77], [3.79, 4.84, 49.76], [5.62, 2.15, 47.82], [0.02, 6.09, 47.82], [3.76, 6.09, 47.8], [1.91, 2.17, 47.79], [3.74, 4.81, 45.85], [5.65, 3.46, 45.84], [1.88, 3.44, 45.83], [0.04, 4.82, 45.81], [1.86, 2.15, 43.88], [3.77, 6.11, 43.87], [0.0, 6.1, 43.86], [5.66, 2.18, 43.85], [7.49, 4.8, 41.9], [1.9, 3.45, 41.89], [5.64, 3.44, 41.88], [3.8, 4.83, 41.87], [5.63, 2.15, 39.92], [0.04, 6.11, 39.91], [3.77, 6.1, 39.9], [1.93, 2.18, 39.89], [3.76, 4.8, 37.94], [5.67, 3.45, 37.93], [1.91, 3.44, 37.92], [0.06, 4.83, 37.91], [1.89, 2.15, 35.96], [3.81, 6.11, 35.95], [0.04, 6.1, 35.94], [5.7, 2.18, 35.93], [0.03, 4.8, 33.98], [1.94, 3.45, 33.98], [5.67, 3.44, 33.96], [3.83, 4.83, 33.95], [5.64, 2.18, 31.99], [0.05, 6.12, 32.03], [3.8, 6.08, 31.96], [1.97, 2.18, 31.98], [3.82, 4.9, 29.9], [5.65, 3.38, 29.94], [1.97, 3.49, 30.05], [0.04, 4.76, 30.09], [1.9, 1.86, 28.41], [3.77, 5.97, 27.72], [0.04, 6.16, 28.32], [5.83, 2.46, 27.73], [7.5, 5.72, 50.96], [1.94, 2.48, 50.98], [5.6, 2.54, 50.95], [3.8, 5.76, 50.93]], "relaxed_positions_A": [[5.67, 8.4, 6.69], [1.16, 7.92, 6.62], [3.98, 9.72, 7.0], [7.35, 9.35, 7.17], [1.33, 0.12, 7.37], [5.92, 0.25, 7.43], [1.62, 6.99, 8.44], [5.4, 6.33, 9.12], [1.73, 1.24, 8.97], [5.66, 1.37, 9.08], [3.43, 8.52, 8.68], [7.38, 5.56, 9.04], [7.47, 2.26, 8.99], [3.71, 0.93, 8.56], [0.13, 8.5, 9.0], [4.08, 4.67, 8.89], [1.6, 10.59, 10.54], [2.17, 2.69, 10.37], [5.25, 2.57, 10.62], [5.96, 10.57, 10.48], [0.25, 4.08, 10.71], [3.64, 9.12, 10.91], [7.49, 9.26, 10.89], [3.76, 3.96, 10.78], [5.96, 7.95, 11.2], [5.23, 5.38, 11.16], [2.2, 5.23, 11.22], [1.6, 8.02, 11.23], [5.63, 1.33, 12.72], [1.88, 1.33, 12.72], [5.63, 6.63, 12.72], [1.88, 6.63, 12.72], [0.0, 2.65, 12.72], [3.75, 0.0, 12.72], [3.75, 7.49, 12.72], [0.0, 5.77, 12.72], [3.75, 3.12, 12.72], [0.0, 10.15, 12.72], [5.3, 5.31, 14.26], [5.95, 7.96, 14.26], [1.55, 7.96, 14.26], [2.2, 5.31, 14.26], [3.75, 9.28, 14.59], [0.0, 3.98, 14.59], [3.75, 3.98, 14.59], [0.0, 9.28, 14.59], [2.2, 2.65, 14.92], [1.55, 0.0, 14.92], [5.95, 0.0, 14.92], [5.3, 2.65, 14.92], [1.88, 6.63, 16.47], [5.63, 6.63, 16.47], [1.88, 1.33, 16.47], [5.63, 1.33, 16.47], [3.75, 7.96, 16.47], [0.0, 5.31, 16.47], [0.0, 2.19, 16.47], [3.75, 0.46, 16.47], [0.0, 8.42, 16.47], [3.75, 4.84, 16.47], [1.55, 0.0, 18.02], [2.2, 2.65, 18.02], [5.3, 2.65, 18.02], [5.95, 0.0, 18.02], [0.0, 3.98, 18.34], [3.75, 9.28, 18.34], [0.0, 9.28, 18.34], [3.75, 3.98, 18.34], [5.95, 7.96, 18.67], [5.3, 5.31, 18.67], [2.2, 5.31, 18.67], [1.55, 7.96, 18.67], [5.44, 1.52, 20.16], [1.73, 1.13, 20.25], [5.65, 6.62, 20.19], [1.87, 6.63, 20.22], [7.36, 2.63, 20.18], [3.63, 10.47, 20.27], [3.75, 7.49, 20.32], [0.02, 5.79, 20.22], [3.82, 3.17, 20.22], [0.15, 10.08, 20.24], [5.31, 5.23, 21.62], [5.99, 8.09, 21.6], [1.42, 7.89, 21.89], [2.23, 5.41, 21.85], [4.06, 8.96, 22.09], [7.32, 4.16, 22.1], [3.74, 4.04, 22.12], [7.5, 9.35, 22.18], [2.2, 2.76, 22.39], [1.46, 0.14, 22.39], [5.88, 10.58, 22.46], [5.33, 2.66, 22.29], [1.55, 6.84, 23.83], [5.2, 6.02, 24.73], [1.77, 1.49, 23.84], [5.7, 1.44, 23.84], [3.97, 7.4, 23.7], [7.19, 5.71, 23.68], [7.46, 2.39, 24.01], [3.75, 1.21, 24.36], [0.19, 8.65, 24.15], [4.04, 4.44, 24.07], [1.59, 0.25, 25.38], [5.92, 0.11, 25.3], [3.73, 9.98, 25.7], [0.02, 9.63, 26.0], [5.87, 8.38, 26.62], [1.65, 8.37, 26.58], [7.48, 10.06, 49.8], [1.9, 8.73, 49.79], [5.61, 8.72, 49.76], [3.78, 10.12, 49.76], [5.61, 7.43, 47.82], [0.01, 0.76, 47.82], [3.75, 0.76, 47.8], [1.9, 7.45, 47.79], [3.72, 10.09, 45.85], [5.64, 8.74, 45.84], [1.87, 8.72, 45.83], [0.03, 10.1, 45.81], [1.85, 7.43, 43.88], [3.76, 0.78, 43.87], [-0.01, 0.77, 43.86], [5.65, 7.46, 43.85], [7.48, 10.09, 41.9], [1.89, 8.73, 41.89], [5.63, 8.72, 41.88], [3.79, 10.11, 41.87], [5.62, 7.43, 39.92], [0.02, 0.78, 39.91], [3.76, 0.77, 39.9], [1.92, 7.46, 39.89], [3.75, 10.09, 37.94], [5.66, 8.73, 37.93], [1.89, 8.72, 37.92], [0.05, 10.11, 37.91], [1.88, 7.43, 35.96], [3.79, 0.78, 35.95], [0.03, 0.77, 35.94], [5.69, 7.46, 35.93], [0.02, 10.09, 33.98], [1.93, 8.73, 33.98], [5.66, 8.72, 33.96], [3.82, 10.11, 33.95], [5.63, 7.44, 32.0], [0.02, 0.79, 32.01], [3.79, 0.75, 31.98], [1.96, 7.46, 31.96], [3.77, 10.11, 29.98], [5.69, 8.69, 29.99], [1.91, 8.7, 29.96], [0.08, 10.1, 30.02], [1.9, 7.43, 27.91], [3.98, 0.88, 27.98], [7.4, 0.72, 28.03], [5.62, 7.41, 27.91], [7.48, 0.39, 50.96], [1.93, 7.76, 50.98], [5.58, 7.82, 50.95], [3.79, 0.43, 50.93], [7.48, 4.76, 49.8], [1.9, 3.42, 49.79], [5.61, 3.42, 49.76], [3.78, 4.81, 49.76], [5.61, 2.13, 47.82], [0.01, 6.06, 47.82], [3.75, 6.07, 47.8], [1.9, 2.15, 47.79], [3.72, 4.78, 45.85], [5.64, 3.43, 45.84], [1.87, 3.41, 45.83], [0.03, 4.8, 45.81], [1.85, 2.13, 43.88], [3.76, 6.08, 43.87], [-0.01, 6.07, 43.86], [5.65, 2.15, 43.85], [7.48, 4.78, 41.9], [1.89, 3.43, 41.89], [5.63, 3.42, 41.88], [3.79, 4.81, 41.87], [5.62, 2.13, 39.92], [0.02, 6.08, 39.91], [3.76, 6.07, 39.9], [1.92, 2.15, 39.89], [3.75, 4.78, 37.94], [5.66, 3.43, 37.93], [1.89, 3.42, 37.92], [0.05, 4.81, 37.91], [1.88, 2.13, 35.96], [3.79, 6.08, 35.95], [0.03, 6.07, 35.94], [5.69, 2.15, 35.93], [0.02, 4.78, 33.98], [1.93, 3.43, 33.98], [5.66, 3.42, 33.96], [3.82, 4.81, 33.95], [5.62, 2.16, 31.98], [0.05, 6.1, 32.04], [3.78, 6.04, 31.94], [1.94, 2.13, 31.99], [3.79, 4.87, 29.89], [5.61, 3.36, 29.92], [1.95, 3.44, 30.03], [0.01, 4.72, 30.11], [1.89, 1.77, 28.42], [3.75, 5.94, 27.7], [0.01, 6.24, 28.4], [5.79, 2.42, 27.72], [7.48, 5.7, 50.96], [1.93, 2.46, 50.98], [5.58, 2.51, 50.95], [3.79, 5.74, 50.93]], "largest_force_eV_per_A": 0.038}, "notes_on_the_results": {"warnings": ["Bi₂Sn₂O₇'s bare levels, and so the dipole, are those of its partly filled plane, and may be far from a real surface's. So may the line-up, where the crystals hardly bond.", "Alone, the slab of Si₃Ge has states deep in its gap, as a face that isn't fully reconstructed does. Its bare levels, the dipole and the work may therefore be far from a real surface's, and so may the line-up where the crystals hardly bond.", "The comparison with measurements had no search of the whole zone, and took every spin–orbit shift from r²SCAN, so it doesn't test how the edges of Bi₂Sn₂O₇ are found here."], "why_null": "Values of bare_ionisation_energy_eV and bare_electron_affinity_eV that aren't known to be sound are left out."}, "run_times": ["structure search with the learned potential PET-MAD and D3 (214 atoms): 901 s on 16 vCPUs (Intel Xeon).", "r²SCAN+rVV10 potentials and edges of a bulk crystal in our DFT code, 2 runs (4 to 22 atoms): 4 to 18 s each on 16 vCPUs (AMD EPYC).", "HSE06 band edges of a bulk crystal in our DFT code (22 atoms): 12 s on 60 vCPUs (AMD EPYC).", "HSE06 band edges of a bulk crystal in our DFT code (4 atoms): 7 s on 16 vCPUs (AMD EPYC).", "r²SCAN+rVV10 relaxation of a slab in our DFT code, 3 runs (104 to 214 atoms): 44 to 409 s each on 16 vCPUs (AMD EPYC).", "r²SCAN+rVV10 single point of a slab in our DFT code, 3 runs (104 to 214 atoms): 39 to 374 s each on 16 vCPUs (AMD EPYC, Intel Xeon).", "HSE06 band edges of Bi₂Sn₂O₇, at listed points and over the zone, in our DFT code (22 atoms): 24 s on 16 vCPUs (AMD EPYC).", "HSE06 band edges of Bi₂Sn₂O₇ over the zone, without and with spin–orbit coupling, each started from r²SCAN, in our DFT code (22 atoms): 488 s on 16 vCPUs (Intel Xeon).", "HSE06 band edges of Si₃Ge, at listed points and over the zone, in our DFT code (4 atoms): 11 s on 16 vCPUs (AMD EPYC)."]}